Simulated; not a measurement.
{"formula": "Tl4Ru2OCl10", "space_group": "I4/mmm", "property": "magnetic ground state among collinear orders", "method": {"name": "r²SCAN+rVV10", "program": "dft", "known_error": "On insulators without a U in our tests, it told rightly whether a magnet has a net moment or is an antiferromagnet in 124 of 135, missed measured ordered moments by 0.4 μB on average, and gave an order to 9 of 22 that really have none. Its competing phases and elements may have used any of our builds. Put on one zero, their energies agreed within 0.13 meV per atom in nine of ten, but about one magnetic run in fifty ended in another state."}, "notes": ["The moments are spins alone, and a site's is that within a sphere whose radius is about 0.4 of its atom's shortest bond. That holds only a third to three quarters of a 4d or 5d ion's spin.", "A label such as Cl1 counts that element's sites, in the structure's order.", "The values with spin–orbit coupling rest on a further run, with no atom moved and the spins started along c. All the others leave it out.", "Without a U, the gap in r²SCAN+rVV10 of a compound with moments on an open d shell can be several times too narrow.", "The magnetic orders were compared without spin–orbit coupling, which is strong on Ru, and can change which is lowest."], "caution": "Some of these results are doubtful; see the notes after them.", "values": {"magnetic_order": "antiferromagnetic", "kind_of_order_is_decided_in_this_method": true, "net_moment_μB_per_formula_unit": 0.0, "site_moments_μB": {"Ru": [0.74, -0.74], "Cl1": [0.05, -0.05]}, "with_spin_orbit": {"sizes_of_spin_moments_μB": {"Ru": 0.74}}, "without_it_on_the_same_k_points": {"sizes_of_spin_moments_μB": {"Ru": 0.74}}, "list_of_orders": [{"order": "the ground state's order (spins opposed in all of the Ru–Ru pairs at 3.58 Å, half at 6.99 Å and all at 7.14 Å)", "energy_meV_per_magnetic_atom": -68}, {"order": "spins opposed in all of the Ru–Ru pairs at 3.58 Å, all at 6.99 Å and none at 7.14 Å", "energy_meV_per_magnetic_atom": -68}, {"order": "spins opposed in all of the Ru–Ru pairs at 3.58 Å, half at 6.99 Å and half at 7.14 Å", "energy_meV_per_magnetic_atom": -68}, {"order": "spins opposed in all of the Ru–Ru pairs at 3.58 Å, none at 6.99 Å and none at 7.14 Å", "energy_meV_per_magnetic_atom": -67}, {"order": "no moments", "energy_meV_per_magnetic_atom": 0}]}, "structure": {"cell": {"a": 7.131, "c": 16.919}, "sites": [["Tl", "4c", 0, 0.5, 0], ["Tl", "4d", 0, 0.5, 0.25], ["Ru", "4e", 0, 0, 0.1081], ["O", "2a", 0, 0, 0], ["Cl", "4e", 0, 0, 0.2451], ["Cl", "16m", 0.2351, 0.2351, 0.1156]], "relaxed_in": "r²SCAN+rVV10", "starting_structure": "a guess, made by putting other elements into another crystal's structure, and relaxing or resizing it with learned potentials"}, "ground_state": {"method": "r²SCAN+rVV10", "program": "dft", "energy_above_hull_meV_per_atom": 0}, "notes_on_the_results": {"notes": ["By their coarse meshes of k-points, the list's energies can be several meV off.", "Spins are opposed in all of the Ru–Ru pairs at 3.66 Å. The pairs that O bridges at over 140° are Ru–O–Ru at 3.66 Å (180°), all opposed.", "This is the lowest state found from 12 collinear starts. The list's distances and energies, per Ru, are from rougher runs with fewer k-points, on the structure relaxed from parallel spins. With the two compared states relaxed and with the full k-points, this state lies 85 meV per Ru below the state without moments.", "The ground state's band edges weren't searched for again with spin–orbit coupling, so its gap with that may be too wide."]}}